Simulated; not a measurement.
{"formula": "RaCdAs2O7", "space_group": "P-1", "property": "Bader charges", "method": {"name": "r²SCAN, with Bader's analysis of the density", "program": "our DFT code", "known_error": "In our tests on over 100 crystals, our DFT code's and VASP's mean charges of an element differed by 0.01 e in the median, and by about 0.3 e at most, in perchlorates, where our DFT code's match a calculation with all the electrons."}, "notes": ["Sites are numbered by element in the order of the structure's list, and are given only where an element's atoms differ by 0.05 e or more.", "A Bader charge is not an oxidation state: in a salt it's usually smaller, and in an alloy it also counts how the atoms share the space.", "Our own script averages the atoms' charges, and gives any maximum of the density on a bond between two like atoms of a non-metal or metalloid to those atoms.", "The values leave out spin–orbit coupling.", "The remaining notes are on the crystal's structure and ground state.", "Nearly all the compounds of Ra from which the hull is built are copies of like elements' compounds, so a missing competing phase is likelier than usual.", "The gap in r²SCAN is typically 20 to 30% too narrow, by our tests."], "structure": {"cell": {"a": 5.844, "b": 7.374, "c": 7.925, "alpha": 100.29, "beta": 90.44, "gamma": 95.71}, "sites": [["Ra", "2i", 0.2121, 0.2709, 0.4282], ["Cd", "2i", 0.1953, 0.158, 0.8976], ["As", "2i", 0.2861, 0.6672, 0.9045], ["As", "2i", 0.3019, 0.7724, 0.3072], ["O", "2i", 0.0889, 0.8205, 0.8977], ["O", "2i", 0.0765, 0.8983, 0.3132], ["O", "2i", 0.2211, 0.4607, 0.7825], ["O", "2i", 0.2759, 0.6116, 0.1133], ["O", "2i", 0.2856, 0.6482, 0.4633], ["O", "2i", 0.4461, 0.0968, 0.6861], ["O", "2i", 0.4487, 0.231, 0.1158]], "relaxed_in": "r²SCAN", "starting_structure": "a guess, made by putting other elements into another crystal's structure, with its cell estimated from like compounds, by learned potentials and a fit to DFT's volumes"}, "values": {"mean_charges_e": {"Ra": 1.73, "Cd": 1.41, "As": 2.8, "O": -1.25}, "charges_of_unlike_sites_e": {"O1": -1.24, "O2": -1.27, "O3": -1.23, "O4": -1.23, "O5": -1.28, "O6": -1.23, "O7": -1.24}, "mean_basin_volumes_Å3": {"Ra": 27.5, "Cd": 15.0, "As": 7.8, "O": 15.6}}, "ground_state": {"method": "r²SCAN", "program": "our DFT code", "energy_above_hull_meV_per_atom": 0, "magnetic_order": "none"}, "run_times": {"this_property": ["Our DFT code, r²SCAN single point with Bader charges (22 atoms, 120 k-points): 34 s on 16 vCPUs (Intel Xeon)."]}}